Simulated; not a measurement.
{"formula": "PtVSe5", "space_group": "Cmcm", "property": "magnetic ground state among collinear orders", "method": {"name": "r²SCAN+rVV10", "program": "dft", "known_error": "On metals of V to Ni other than oxides and halides in our tests, it told rightly whether a magnet has a net moment or is an antiferromagnet in 82 of 96, made strong magnets' net moments 14% too large on average, and gave moments to 13 of 22 that have no magnetic order. Its competing phases and elements may have used any of our builds. Put on one zero, their energies agreed within 0.13 meV per atom in nine of ten, but about one magnetic run in fifty ended in another state."}, "notes": ["The values leave out spin–orbit coupling."], "values": {"magnetic_order": "none", "kind_of_order_is_decided_in_this_method": true, "net_moment_μB_per_formula_unit": 0.0}, "structure": {"cell": {"a": 3.41, "b": 12.367, "c": 14.184}, "sites": [["Pt", "4a", 0, 0, 0], ["V", "4c", 0, 0.4922, 0.25], ["Se", "4c", 0, 0.8426, 0.25], ["Se", "8f", 0, 0.0999, 0.1521], ["Se", "8f", 0, 0.3885, 0.085]], "relaxed_in": "r²SCAN+rVV10", "starting_structure": "a guess, made by putting other elements into a structure that a learned potential had relaxed, and scaling its cell"}, "ground_state": {"method": "r²SCAN+rVV10", "program": "dft", "energy_above_hull_meV_per_atom": 96}, "notes_on_the_results": {"notes": ["No lower state came from starting with parallel or opposed spins."]}}